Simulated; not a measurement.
{"formula": "Gd4Zr3O12", "space_group": "P-1", "property": "effective masses", "method": {"name": "r²SCAN without spin–orbit coupling or phonons, as the bare bands' conductivity masses, averaged over each edge's carriers at 300 K", "program": "The DFT code and BoltzTraP2 26.3.1"}, "notes": ["A carrier's mass is the harmonic mean over directions.", "The distance to the next band is the least at one k-point, among the states within 0.1 eV of the edge.", "Spin–orbit coupling on its heavy atoms can change the masses markedly.", "The moments are held in their order, which a real crystal may have lost at 300 K. Another order, even of nearly the same energy, can halve or double a heavy mass.", "The remaining notes are on the crystal's structure and ground state.", "The gap in r²SCAN is typically 20 to 30% too narrow, by our tests.", "r²SCAN can choose the wrong magnetic order, or give one to a crystal that really has none."], "caution": "Some of these results are doubtful; see the notes after them.", "structure": {"cell": {"a": 6.37, "b": 6.435, "c": 6.637, "alpha": 99.89, "beta": 98.14, "gamma": 99.83}, "sites": [["Gd", "2i", 0.3004, 0.1345, 0.6091], ["Gd", "2i", 0.3849, 0.6998, 0.8666], ["Zr", "1a", 0, 0, 0], ["Zr", "2i", 0.1525, 0.601, 0.3321], ["O", "2i", 0.0152, 0.6806, 0.8765], ["O", "2i", 0.0785, 0.9068, 0.2992], ["O", "2i", 0.1688, 0.4316, 0.5743], ["O", "2i", 0.312, 0.0637, 0.9406], ["O", "2i", 0.4078, 0.8094, 0.5629], ["O", "2i", 0.4126, 0.5842, 0.1814]], "relaxed_in": "r²SCAN", "starting_structure": "a guess, made by putting other elements into another crystal's structure, and relaxing or resizing it with learned potentials"}, "values": {"electron_mass_mₑ": 2.3, "electron_masses_by_direction_mₑ": {"at 20° from the normal to the ac plane": 1.4, "at 23° from c": 2.0, "at 16° from the normal to the bc plane": 8.4}, "electron_density_of_states_mass_mₑ": 2.7, "effective_density_of_conduction_states_at_300_K_per_cm3": 1.1e+20, "distance_to_the_next_conduction_band_of_its_spin_eV": 0.09, "hole_mass_mₑ": 6.9, "hole_masses_by_direction_mₑ": {"at 38° from b": 4.0, "at 27° from the normal to the ab plane": 8.3, "at 17° from a": 16}, "hole_density_of_states_mass_mₑ": 5.9, "effective_density_of_valence_states_at_300_K_per_cm3": 3.6e+20, "distance_to_the_next_valence_band_of_its_spin_eV": 0.01}, "ground_state": {"method": "r²SCAN", "program": "dft", "energy_above_hull_meV_per_atom": 0, "magnetic_order": "antiferromagnetic", "kind_of_order_is_decided_in_this_method": false}, "notes_on_the_results": {"notes": ["The conduction bottom may be gadolinium's empty 4f level, as it chiefly was in 13 of the 29 crystals with Gd and a gap over 4 eV whose edges we analysed. The electrons' masses then depend strongly on where that level falls, and in one repeat a second code's was nearly three times as heavy.", "The magnetic cell is twice as large as the crystal's primitive cell. That folds the bands, so the next band can be the same one, brought from another wavevector.", "The remaining notes are on the crystal's structure and ground state.", "Learned potentials relaxed some other structures of this formula and put them higher, and DFT didn't calculate them, so one may still be lower.", "The magnetic order is undecided, since the lowest states are too close to rank with confidence."], "on_the_method": {"known_error": "We have no test on magnets or on bands as narrow as its holes', whose masses depend strongly on the functional, and whose real carriers often hop as small polarons."}}, "run_times": {"this_property": ["r²SCAN single point with band energies, 8 runs (38 atoms, 84 k-points, spin-polarised): from 2.7 min (bands at 83 k-points) to 6.2 min (bands at 160 k-points) on 16 vCPUs (AMD EPYC), summing to 36 min.", "BoltzTraP2, band interpolation and Boltzmann transport (38 atoms, 34 bands, 416 irreducible k-points): 13 s on 4 vCPUs (AMD EPYC).", "Together these used 9.7 vCPU-hours."]}}